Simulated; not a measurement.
{"formula": "Sc2TaMn5B2", "space_group": "P4/mbm", "property": "plasma frequency and Fermi velocity", "method": {"name": "r²SCAN", "program": "The DFT code and BoltzTraP2 26.3.1", "known_error": "In our tests on 28 metals, its plasma frequencies missed the measured ones by 13% in the median and were mostly too high, most of all in the magnets Fe and FeSn, at 1.7 and 2.6 times the measured."}, "notes": ["BoltzTraP2 interpolated the bands from 540 irreducible k-points. The sums over the Fermi surface are at 300 K, without spin–orbit coupling. The plasma frequency is Drude's, unscreened. All electrons are taken to have one mean free path λ, which isn't calculated. Correlations that make electrons heavier are left out.", "These are the figures of the magnetic order that is given, and can change much with that order.", "The remaining notes are on the crystal's structure and ground state.", "The magnetic orders were compared without spin–orbit coupling, which is strong on Ta, and can change which is lowest.", "r²SCAN can give a metal moments that are too large, or that the real one lacks, and can choose the wrong order."], "values": {"plasma_frequency_eV": 3.03, "rms_fermi_velocity_1e5_m_per_s": 3.11, "resistivity_times_mean_free_path_1e-16_ohm_m2": 18.9, "lowest_plasma_frequency_eV": 1.7, "highest_plasma_frequency_eV": 4.67, "resistivity_times_mean_free_path_along_best_axis_1e-16_ohm_m2": 8.72, "resistivity_times_mean_free_path_along_worst_axis_1e-16_ohm_m2": 45.5, "spin_polarisation_of_current_percent": 39}, "structure": {"cell": {"a": 9.164, "c": 3.106}, "sites": [["Sc", "4g", 0.1759, 0.6759, 0], ["Ta", "2a", 0, 0, 0], ["Mn", "2c", 0, 0.5, 0.5], ["Mn", "8j", 0.0688, 0.2241, 0.5], ["B", "4g", 0.3823, 0.8823, 0]], "relaxed_in": "r²SCAN", "starting_structure": "a guess, made by putting other elements into a known structure and scaling its cell"}, "ground_state": {"method": "r²SCAN", "program": "dft", "energy_above_hull_meV_per_atom": 132, "magnetic_order": "ferrimagnetic"}, "notes_on_the_results": {"notes": ["The plasma frequency is 1.70 eV in the ab plane and 4.67 along c, with a root mean square of 3.03.", "The resistivity times λ is 45.5 × 10⁻¹⁶ Ω m² in the ab plane and 8.72 along c, with a harmonic mean of 18.9.", "The mean plasma frequency is 2.52 eV for the majority spin and 1.68 eV for the minority spin, which add in squares. In these sums the two spins have 0.17 and 0.31 states per eV and atom, with root-mean-square velocities of 4.36 and 2.15 × 10⁵ m/s. With one relaxation time, the current's spin polarisation is 39%, in favour of the majority spin."]}, "run_times": {"this_property": ["r²SCAN single point with band energies, 8 runs (20 atoms, 320 k-points, spin-polarised): from 16 s (bands at 45 k-points) to 94 s (bands at 270 k-points) on 16 vCPUs, summing to 6.8 min.", "BoltzTraP2, band interpolation and Boltzmann transport, 4 runs (20 atoms, 27 bands): from 5 s (45 irreducible k-points) to 13 s (540 irreducible k-points) on 4 vCPUs (AMD EPYC), summing to 31 s.", "Together these used 1.9 vCPU-hours."]}}